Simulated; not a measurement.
{"property": "local vibrational modes of a defect", "host": "4H-SiC", "formula": "SiC", "defect": "Si on a site of C paired with a vacancy of C", "symbol": "Si_C–v_C", "charge": "-1", "space_group_of_the_host": "P6_3mc", "series": ["Local modes of Si on a site of C paired with another defect, in 4H-SiC", "Local modes of Si_C–v_C in 4H-SiC, by charge", "Local modes of Si_C–v_C(-1) across hosts"], "method": "Every value is calculated by DFT, and not measured, in the plane-wave PAW program VASP 6.6.1, and is in the meta-GGA r²SCAN unless it's under another method's name. The cell has 96 sites, on the lattice of r²SCAN in our DFT code, with one mean-value k-point, a cutoff of 500 eV and the PAW files C_GW_new and Si. Its charge has a uniform background, and its forces no correction for that. Each run began with a rough one in PBEsol, from neutral atoms, whose mismatch in charge can set off a BRMIX warning there. The form and spin that it starts from were the lowest at this charge in HSE06, in a search of many sites, shapes and spins in our DFT code, on an earlier build, in which this charge is stable for some Fermi levels. That leaves out states whose carrier spreads into the host's bands. Such a search misses a lower form in about 4% of cases. r²SCAN relaxed that start, and moved the light atom (Si#1) by ±0.02 Å along three axes. The other force constants began as the perfect supercell's in r²SCAN, with guessed springs for new bonds. Those that a local mode needs were then calculated, by further moves along it, until at least 95% of it lay along calculated moves. That analysis is by our own code. To compare methods, the screened hybrid HSE06 and the GGAs PBEsol and RPBE were each set to relax the defect in that cell, and to move it there along the highest of those modes, up to three (only the highest of a degenerate set), allowing for a small change in their shape. All keep that one lattice. Each method's own would change its values. There is no dispersion term, spin–orbit coupling, temperature or zero-point expansion of the lattice.", "lab_check": "For modes of heavier atoms, r²SCAN passed a check against 45 measured lines in semiconductors, with none in an oxide. It found no mode for one. Its harmonic values of the rest were 2.0% off on average and 9% at worst, and its changes between defects in one host were 8% off, with the right sign in 269 of the 270 that were over 3%. HSE06 was about 2% off, and PBEsol and RPBE 3 to 4% too low. Over both H and heavier atoms, 45 isotope shifts were 4.6% off. Most of the measured lines were read in abstracts, reviews and tables, and no mode in a gap of the host's bands was among them.", "known_error": "In 95 defects in oxides, nitrides and other crystals with wide gaps, a cell of about twice this size changed local modes by 0.5% on average and 2.6% at most, but for one that relaxed otherwise. A 2×2×2 k-mesh changed those of about 120 defects by 0.2% on average and 3% at most. Harder PAW files at 950 eV changed 115 defects' modes by 0.5% on average and 7% at most. Moving every atom changed three defects' by at most 0.2%. A mode near a band's edge can count as local in one cell and not in another, and one can be missed if it's weakly localised, above all in a gap, or if it lies mostly on a displaced neighbour. Under 1,000 cm⁻¹ HSE06's values, which come from its forces, are now and then rough. ", "definitions": "A local mode here lies outside the perfect crystal's phonon bands (over 1% above their top, or in a gap and 2.5% clear of them), and has at least 30% of its kinetic energy on the light atoms and their neighbours. The defect's other atoms may have modes of their own, which are given apart, and only where they were calculated and lie over 2% above the bands. The point group is that of the atoms within about 3 Å of the defect, to 0.05 Å. Modes that it makes degenerate are given as one, at their mean, since the cell's shape and its k-points can split them, and can lower the point group too. Wavenumbers are harmonic unless they're called anharmonic, and are for each element's commonest isotope. Whether a mode shows in infrared absorption or Raman scattering isn't calculated. A light atom's force constants and own wavenumbers are with every other atom held, along its three principal axes, and aren't lines of a spectrum. Its quartiles are those of the wavenumbers among which its kinetic energy along that axis is shared once all atoms move. Inside the host's bands these are rough, since they rest mostly on the perfect crystal's force constants, and are no sharp lines. A small v is a vacancy.", "structure_in_r²SCAN": {"shape": "One Si lies on a 4-fold site of C, with 4 Si at 2.16 to 2.22 Å. A 4-fold site of C is empty, 2.83 Å from the Si. Of the host's other atoms, these have drawn together: Si–Si from 3.08 to 2.38 Å.", "point_group": "C1", "atoms_Å": {"Si#1": "0.000 0.000 0.000", "Si#2": "0.158 0.174 -2.150", "Si#3": "1.886 -0.812 0.683", "Si#4": "-1.778 -1.081 0.724", "Si#5": "0.102 2.107 0.685"}, "largest_force_left_eV/Å": 0.007}, "electrons_in_r²SCAN": {"net_spin_μB": 1, "least_gap_within_one_spin_at_the_k_point_eV": 1.15, "energies_of_other_net_spins_above_it_unrelaxed_eV": {"3 μB": 1.35}}, "top_of_the_host's_phonon_bands_in_r²SCAN": "956 cm⁻¹, from the force constants of a perfect cell of 160 sites. Those lack the long-range field of the longest longitudinal optical waves, which may lie higher, or in a gap. Without that field a gap among the optical bands can also close, and a mode in it then isn't listed.", "local_modes": [{"r²SCAN_wavenumber_cm⁻¹": 658, "degeneracy": 1, "lies": "in the gap between the host's phonon bands, from 627 to 740 cm⁻¹", "motion": "It mainly stretches Si#2–Si#1.", "shares_of_its_kinetic_energy": {"Si#1": 0.42, "Si#2": 0.28, "Si#3": 0.1, "Si#4": 0.03}, "moves_for_a_longest_of_1": {"Si#1": "0.15 -0.29 0.94", "Si#2": "0.03 0.08 -0.81", "Si#3": "-0.40 0.20 -0.19", "Si#4": "0.20 0.15 -0.11"}, "changes_of_bonds_with_those_moves": {"Si#1–Si#2": 1.76, "Si#1–Si#3": -1.02, "Si#1–Si#4": -0.61}, "direction_of_Si#1's_move": "19° from the c axis", "isotopes_in_r²SCAN": [{"change": "³⁰Si in place of ²⁸Si at Si#1", "wavenumber_cm⁻¹": 648, "shift_cm⁻¹": -9.2}, {"change": "³⁰Si in place of ²⁸Si at Si#2", "wavenumber_cm⁻¹": 653, "shift_cm⁻¹": -4.5}], "by_method_cm⁻¹": {"r²SCAN": 658, "HSE06": 660, "PBEsol": 639, "RPBE": 648}, "methods'_range_as_%_of_their_mean": 3.2}, {"r²SCAN_wavenumber_cm⁻¹": 652, "degeneracy": 1, "lies": "in the gap between the host's phonon bands, from 627 to 740 cm⁻¹", "shares_of_its_kinetic_energy": {"Si#1": 0.43, "Si#3": 0.24, "Si#4": 0.19, "Si#2": 0.02}, "moves_for_a_longest_of_1": {"Si#1": "-0.99 0.00 0.15", "Si#2": "0.06 0.03 -0.22", "Si#3": "0.65 -0.27 0.24", "Si#4": "0.53 0.34 -0.21", "Si#5": "0.04 0.02 -0.02"}, "changes_of_bonds_with_those_moves": {"Si#1–Si#2": 0.45, "Si#1–Si#3": 1.56, "Si#1–Si#4": -1.51}, "direction_of_Si#1's_move": "81° from the c axis", "isotopes_in_r²SCAN": [{"change": "³⁰Si in place of ²⁸Si at Si#1", "no_value": "It then mixes with other modes, or no longer counts as local."}], "by_method_cm⁻¹": {"r²SCAN": 652, "HSE06": 653, "PBEsol": 633, "RPBE": 641}, "methods'_range_as_%_of_their_mean": 3.1}], "light_atoms_in_r²SCAN": [{"atom": "Si#1", "neighbours_Å": {"Si#2": 2.163, "Si#3": 2.165, "Si#4": 2.203, "Si#5": 2.217}, "principal_axes": [{"axis": "0.16 -0.24 0.96", "force_constant_eV/Å²": 26.8, "own_wavenumber_cm⁻¹": 510, "quartiles_cm⁻¹": [240, 530, 660]}, {"axis": "0.99 -0.03 -0.17", "force_constant_eV/Å²": 25.6, "own_wavenumber_cm⁻¹": 499, "quartiles_cm⁻¹": [260, 450, 650]}, {"axis": "-0.07 -0.97 -0.23", "force_constant_eV/Å²": 20.9, "own_wavenumber_cm⁻¹": 451, "quartiles_cm⁻¹": [250, 380, 600]}]}], "bonds_by_method_Å": {"mean from Si#1 to Si#2, Si#3, Si#4 and Si#5": {"r²SCAN": 2.187, "HSE06": 2.191, "PBEsol": 2.194, "RPBE": 2.192}}, "host_crystal": {"primitive_cell_Å": ["3.0779 0.0000 0.0000", "-1.5390 2.6655 0.0000", "0.0000 0.0000 10.0772"], "supercell_matrices": {"96 sites": [[4, 2, 0], [-2, 2, 0], [1, 2, 1]]}}, "run_times": ["r²SCAN relaxation, force constants and local modes, in VASP, in the small cell (95 atoms): 1,671 s on 16 vCPUs (AMD EPYC).", "HSE06 relaxation and displacements, in VASP, in the small cell (95 atoms): 1,648 s on 32 vCPUs (AMD EPYC).", "PBEsol relaxation and displacements, in VASP, in the small cell (95 atoms): 360 s on 16 vCPUs (AMD EPYC).", "RPBE relaxation and displacements, in VASP, in the small cell (95 atoms): 439 s on 16 vCPUs (AMD EPYC).", "r²SCAN single point at another spin, in VASP, in the small cell (95 atoms): 80 s on 16 vCPUs (AMD EPYC)."]}